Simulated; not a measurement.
{"formula": "V3Ni4P4", "space_group": "Pm", "property": "plasma frequency and Fermi velocity", "method": {"name": "r²SCAN", "program": "The DFT code and BoltzTraP2 26.3.1", "known_error": "In our tests on 28 metals, its plasma frequencies missed the measured ones by 13% in the median and were mostly too high, most of all in the magnets Fe and FeSn, at 1.7 and 2.6 times the measured."}, "notes": ["BoltzTraP2 interpolated the bands from 1083 irreducible k-points. The sums over the Fermi surface are at 300 K, without spin–orbit coupling. The plasma frequency is Drude's, unscreened. All electrons are taken to have one mean free path λ, which isn't calculated. Correlations that make electrons heavier are left out.", "These are the figures of the magnetic order that is given, and can change much with that order.", "The remaining notes are on the crystal's structure and ground state.", "r²SCAN can give a metal moments that are too large, or that the real one lacks, and can choose the wrong order."], "caution": "The crystal's structure or ground state is in some doubt; see the notes after the results.", "values": {"plasma_frequency_eV": 1.23, "rms_fermi_velocity_1e5_m_per_s": 1.48, "resistivity_times_mean_free_path_1e-16_ohm_m2": 53.2, "lowest_plasma_frequency_eV": 1.01, "highest_plasma_frequency_eV": 1.37, "resistivity_times_mean_free_path_along_best_axis_1e-16_ohm_m2": 44.5, "resistivity_times_mean_free_path_along_worst_axis_1e-16_ohm_m2": 72.0, "spin_polarisation_of_current_percent": 21}, "structure": {"cell": {"a": 5.786, "b": 3.508, "c": 6.698, "beta": 90.6}, "sites": [["V", "1a", 0, 0, 0], ["V", "1a", 0.4966, 0, 0.1457], ["V", "1b", 0.5608, 0.5, 0.4998], ["Ni", "1a", 0.3934, 0, 0.7623], ["Ni", "1a", 0.8895, 0, 0.3881], ["Ni", "1b", 0.1746, 0.5, 0.2647], ["Ni", "1b", 0.6676, 0.5, 0.8828], ["P", "1a", 0.271, 0, 0.4496], ["P", "1a", 0.7864, 0, 0.7012], ["P", "1b", 0.2796, 0.5, 0.9385], ["P", "1b", 0.7893, 0.5, 0.1989]], "relaxed_in": "r²SCAN", "starting_structure": "a guess, made by putting other elements into another crystal's structure, and relaxing or resizing it with learned potentials"}, "ground_state": {"method": "r²SCAN", "program": "dft", "energy_above_hull_meV_per_atom": 5, "magnetic_order": "ferromagnetic", "kind_of_order_is_decided_in_this_method": false}, "notes_on_the_results": {"notes": ["The plasma frequency is 1.37 eV at 13° from the normal to the bc plane, 1.27 along b and 1.01 at 13° from c, with a root mean square of 1.23.", "The resistivity times λ is 44.5 × 10⁻¹⁶ Ω m² at 15° from the normal to the bc plane, 50.0 along b and 72.0 at 15° from c, with a harmonic mean of 53.2.", "The mean plasma frequency is 0.96 eV for the majority spin and 0.77 eV for the minority spin, which add in squares. In these sums the two spins have 0.25 and 0.08 states per eV and atom, with root-mean-square velocities of 1.33 and 1.86 × 10⁵ m/s. With one relaxation time, the current's spin polarisation is 21%, in favour of the majority spin.", "The remaining notes are on the crystal's structure and ground state.", "The magnetic order is undecided, since the lowest states are too close to rank with confidence."]}, "run_times": {"this_property": ["r²SCAN single point with band energies, 6 runs (11 atoms, 660 k-points, spin-polarised): from 37 s (bands at 154 k-points) to 65 s (bands at 320 k-points) on 16 vCPUs (AMD EPYC), summing to 5.4 min.", "BoltzTraP2, band interpolation and Boltzmann transport, 3 runs (11 atoms, 10 bands): from 4 s (154 irreducible k-points) to 9 s (1,083 irreducible k-points) on 4 vCPUs (AMD EPYC), summing to 18 s.", "Together these used 87 vCPU-minutes."]}}